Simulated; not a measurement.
{"series": "Selective deposition: Hf(NEtMe)₄ [tetrakis(ethylmethylamido)hafnium] on a layer of Si(nPr)(OMe)₃ [trimethoxy(propyl)silane] on each surface", "what_changes": "the surface", "about": "These values are gathered from the members' own records, and the series may have further members that aren't given here. A pair of members is compared in the methods that have both. The methods disagree on it if two put it in opposite orders, each by more than any stated margin, and it's otherwise too close to tell if one is within that margin. Signs are counted likewise. A percentage is null where the mean size is within the margin. Agreement between methods doesn't show that they're right.", "quantities": [{"quantity": "the whole precursor's adsorption energy on the full layer, in eV", "methods_and_checks": ["Plane-wave PAW DFT on slabs in the DFT code. Learned potentials proposed the structures, r²SCAN+rVV10 converged them, and any other method is a single point on those. Energies have no zero-point terms. Each member has the fastest of its searched reactions, by transition-state theory at 250 °C and 10 Pa, so the sort can change along the series. A product can fall back until its by-product leaves, or until a further step uses it up, which is assumed to take a second. An H atom that splits off an arriving molecule on a metal is assumed not to return. The layer is one packing in a small periodic cell, on an ideal slab, and a missing molecule repeats in every cell. A real layer has a range of gaps, and boundaries and dirt, and can spread aside to make room. A co-reactant can also change it, as by hydrolysing a silane's remaining ligands. So these numbers don't say whether a real film grows. No barrier in a layer has been checked against a measurement. Forty cases on layers were searched again, from another seed and with twice the effort. In r²SCAN+rVV10, 76 bound states moved by 0.06 eV on average (5% of the binding), and three were lower by 0.2 to 0.9 eV. 126 reactions' tops moved by 0.15 eV (13% of their mean distance from the gas's level): 12 were lower by 0.2 to 1.3 eV, and 14 higher by 0.2 to 1.0. So the fastest rate at 250 °C moved over a hundredfold on 17 of 75 faces. Both searches share their potentials and their rules for sites, and can miss the same path. These are calculated steps on ideal slabs, and no forecast of whether or where a film grows, even where the methods agree. A rule that we built on such steps called 22 of 50 published cases of selective deposition rightly (44%), where always saying “no selectivity” gets 25."], "members": [{"member": "amorphous SiO₂ with 4.1 OH per nm²", "r²SCAN+rVV10": -0.73, "rev-vdW-DF2": -0.68, "optB88-vdW": -1.06, "HSE06-D3(BJ)": -0.77, "ωB97M-V": -0.85}, {"member": "bare Ru(0001)", "r²SCAN+rVV10": -0.91, "rev-vdW-DF2": -0.76, "optB88-vdW": -1.15}, {"member": "bare W(110)", "r²SCAN+rVV10": -1.0, "rev-vdW-DF2": -0.86, "optB88-vdW": -1.26}]}, {"quantity": "the energy of the fastest reaction's top on the full layer, from the reactants, in eV", "methods_and_checks": ["Plane-wave PAW DFT on slabs in the DFT code. Learned potentials proposed the structures, r²SCAN+rVV10 converged them, and any other method is a single point on those. Energies have no zero-point terms. Each member has the fastest of its searched reactions, by transition-state theory at 250 °C and 10 Pa, so the sort can change along the series. A product can fall back until its by-product leaves, or until a further step uses it up, which is assumed to take a second. An H atom that splits off an arriving molecule on a metal is assumed not to return. The layer is one packing in a small periodic cell, on an ideal slab, and a missing molecule repeats in every cell. A real layer has a range of gaps, and boundaries and dirt, and can spread aside to make room. A co-reactant can also change it, as by hydrolysing a silane's remaining ligands. So these numbers don't say whether a real film grows. No barrier in a layer has been checked against a measurement. Forty cases on layers were searched again, from another seed and with twice the effort. In r²SCAN+rVV10, 76 bound states moved by 0.06 eV on average (5% of the binding), and three were lower by 0.2 to 0.9 eV. 126 reactions' tops moved by 0.15 eV (13% of their mean distance from the gas's level): 12 were lower by 0.2 to 1.3 eV, and 14 higher by 0.2 to 1.0. So the fastest rate at 250 °C moved over a hundredfold on 17 of 75 faces. Both searches share their potentials and their rules for sites, and can miss the same path. These are calculated steps on ideal slabs, and no forecast of whether or where a film grows, even where the methods agree. A rule that we built on such steps called 22 of 50 published cases of selective deposition rightly (44%), where always saying “no selectivity” gets 25."], "members": [{"member": "bare Ru(0001)", "note": "Hf(NEtMe)₄ → C₁₂H₃₁HfN₄* + H*, by C–H scission. Somewhere on its path inhibitors have moved across the face, with no barrier calculated for that.", "r²SCAN+rVV10": 0.21, "rev-vdW-DF2": 0.53, "optB88-vdW": 0.23}, {"member": "bare W(110)", "note": "Hf(NEtMe)₄ → C₁₂H₃₁HfN₄* + H*, by C–H scission. Its product has a HfC₁₂H₃₁N₄ with no bond to the face or the layer. Whether that would stay wasn't calculated. Somewhere on its path inhibitors have moved across the face, with no barrier calculated for that.", "r²SCAN+rVV10": 0.63, "rev-vdW-DF2": 0.77, "optB88-vdW": 0.28}]}, {"quantity": "the whole precursor's adsorption energy on the layer with one molecule missing, in eV", "methods_and_checks": ["Plane-wave PAW DFT on slabs in the DFT code. Learned potentials proposed the structures, r²SCAN+rVV10 converged them, and any other method is a single point on those. Energies have no zero-point terms. Each member has the fastest of its searched reactions, by transition-state theory at 250 °C and 10 Pa, so the sort can change along the series. A product can fall back until its by-product leaves, or until a further step uses it up, which is assumed to take a second. An H atom that splits off an arriving molecule on a metal is assumed not to return. The layer is one packing in a small periodic cell, on an ideal slab, and a missing molecule repeats in every cell. A real layer has a range of gaps, and boundaries and dirt, and can spread aside to make room. A co-reactant can also change it, as by hydrolysing a silane's remaining ligands. So these numbers don't say whether a real film grows. No barrier in a layer has been checked against a measurement. Forty cases on layers were searched again, from another seed and with twice the effort. In r²SCAN+rVV10, 76 bound states moved by 0.06 eV on average (5% of the binding), and three were lower by 0.2 to 0.9 eV. 126 reactions' tops moved by 0.15 eV (13% of their mean distance from the gas's level): 12 were lower by 0.2 to 1.3 eV, and 14 higher by 0.2 to 1.0. So the fastest rate at 250 °C moved over a hundredfold on 17 of 75 faces. Both searches share their potentials and their rules for sites, and can miss the same path. These are calculated steps on ideal slabs, and no forecast of whether or where a film grows, even where the methods agree. A rule that we built on such steps called 22 of 50 published cases of selective deposition rightly (44%), where always saying “no selectivity” gets 25."], "members": [{"member": "amorphous SiO₂ with 4.1 OH per nm²", "r²SCAN+rVV10": -1.2, "rev-vdW-DF2": -1.01, "optB88-vdW": -1.64, "HSE06-D3(BJ)": -1.16, "ωB97M-V": -1.35}, {"member": "bare Ru(0001)", "r²SCAN+rVV10": -2.3, "rev-vdW-DF2": -1.56, "optB88-vdW": -1.8}, {"member": "bare W(110)", "r²SCAN+rVV10": -1.3, "rev-vdW-DF2": -1.09, "optB88-vdW": -1.52}]}, {"quantity": "the energy of the fastest reaction's top on the layer with one molecule missing, from the reactants, in eV", "methods_and_checks": ["Plane-wave PAW DFT on slabs in the DFT code. Learned potentials proposed the structures, r²SCAN+rVV10 converged them, and any other method is a single point on those. Energies have no zero-point terms. Each member has the fastest of its searched reactions, by transition-state theory at 250 °C and 10 Pa, so the sort can change along the series. A product can fall back until its by-product leaves, or until a further step uses it up, which is assumed to take a second. An H atom that splits off an arriving molecule on a metal is assumed not to return. The layer is one packing in a small periodic cell, on an ideal slab, and a missing molecule repeats in every cell. A real layer has a range of gaps, and boundaries and dirt, and can spread aside to make room. A co-reactant can also change it, as by hydrolysing a silane's remaining ligands. So these numbers don't say whether a real film grows. No barrier in a layer has been checked against a measurement. Forty cases on layers were searched again, from another seed and with twice the effort. In r²SCAN+rVV10, 76 bound states moved by 0.06 eV on average (5% of the binding), and three were lower by 0.2 to 0.9 eV. 126 reactions' tops moved by 0.15 eV (13% of their mean distance from the gas's level): 12 were lower by 0.2 to 1.3 eV, and 14 higher by 0.2 to 1.0. So the fastest rate at 250 °C moved over a hundredfold on 17 of 75 faces. Both searches share their potentials and their rules for sites, and can miss the same path. These are calculated steps on ideal slabs, and no forecast of whether or where a film grows, even where the methods agree. A rule that we built on such steps called 22 of 50 published cases of selective deposition rightly (44%), where always saying “no selectivity” gets 25."], "members": [{"member": "amorphous SiO₂ with 4.1 OH per nm²", "note": "O–H* + Hf(NEtMe)₄ → O–Hf(NEtMe)₃* + HNEtMe. Its top is a constrained structure, and no saddle.", "r²SCAN+rVV10": -1.0, "rev-vdW-DF2": -0.8, "optB88-vdW": -1.47, "HSE06-D3(BJ)": -0.93, "ωB97M-V": -1.15}, {"member": "bare Ru(0001)", "note": "Hf(NEtMe)₄ → C₁₂H₃₁HfN₄* + H*, by C–H scission.", "r²SCAN+rVV10": -1.4, "rev-vdW-DF2": -0.6, "optB88-vdW": -0.69}, {"member": "bare W(110)", "note": "Hf(NEtMe)₄ → C₁₂H₃₁HfN₄* + H*, by C–H scission.", "r²SCAN+rVV10": -0.79, "rev-vdW-DF2": -0.55, "optB88-vdW": -0.86}]}]}